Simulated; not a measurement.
{"series": "Selective deposition: Ru(EtCp)(NC₄H₄) [(ethylcyclopentadienyl)(pyrrolyl)ruthenium] on a layer of BuSH [butanethiol] on each surface", "what_changes": "the surface", "about": "These values are gathered from the members' own records, and the series may have further members that aren't given here. A pair of members is compared in the methods that have both. The methods disagree on it if two put it in opposite orders, each by more than any stated margin, and it's otherwise too close to tell if one is within that margin. Signs are counted likewise. A percentage is null where the mean size is within the margin. Agreement between methods doesn't show that they're right.", "quantities": [{"quantity": "the whole precursor's adsorption energy on the full layer, in eV", "methods_and_checks": ["Plane-wave PAW DFT on slabs in the DFT code. Learned potentials proposed the structures, r²SCAN+rVV10 converged them, and any other method is a single point on those. Energies have no zero-point terms. Each member has the fastest of its searched reactions, by transition-state theory at 250 °C and 10 Pa, so the sort can change along the series. A product can fall back until its by-product leaves, or until a further step uses it up, which is assumed to take a second. An H atom that splits off an arriving molecule on a metal is assumed not to return. The layer is one packing in a small periodic cell, on an ideal slab, and a missing molecule repeats in every cell. A real layer has a range of gaps, and boundaries and dirt, and can spread aside to make room. A co-reactant can also change it, as by hydrolysing a silane's remaining ligands. So these numbers don't say whether a real film grows. No barrier in a layer has been checked against a measurement. Forty cases on layers were searched again, from another seed and with twice the effort. In r²SCAN+rVV10, 76 bound states moved by 0.06 eV on average (5% of the binding), and three were lower by 0.2 to 0.9 eV. 126 reactions' tops moved by 0.15 eV (13% of their mean distance from the gas's level): 12 were lower by 0.2 to 1.3 eV, and 14 higher by 0.2 to 1.0. So the fastest rate at 250 °C moved over a hundredfold on 17 of 75 faces. Both searches share their potentials and their rules for sites, and can miss the same path. These are calculated steps on ideal slabs, and no forecast of whether or where a film grows, even where the methods agree. A rule that we built on such steps called 22 of 50 published cases of selective deposition rightly (44%), where always saying “no selectivity” gets 25."], "members": [{"member": "bare Ru(0001)", "r²SCAN+rVV10": -0.51, "rev-vdW-DF2": -0.44, "optB88-vdW": -0.69}]}, {"quantity": "the energy of the fastest reaction's top on the full layer, from the reactants, in eV", "methods_and_checks": ["Plane-wave PAW DFT on slabs in the DFT code. Learned potentials proposed the structures, r²SCAN+rVV10 converged them, and any other method is a single point on those. Energies have no zero-point terms. Each member has the fastest of its searched reactions, by transition-state theory at 250 °C and 10 Pa, so the sort can change along the series. A product can fall back until its by-product leaves, or until a further step uses it up, which is assumed to take a second. An H atom that splits off an arriving molecule on a metal is assumed not to return. The layer is one packing in a small periodic cell, on an ideal slab, and a missing molecule repeats in every cell. A real layer has a range of gaps, and boundaries and dirt, and can spread aside to make room. A co-reactant can also change it, as by hydrolysing a silane's remaining ligands. So these numbers don't say whether a real film grows. No barrier in a layer has been checked against a measurement. Forty cases on layers were searched again, from another seed and with twice the effort. In r²SCAN+rVV10, 76 bound states moved by 0.06 eV on average (5% of the binding), and three were lower by 0.2 to 0.9 eV. 126 reactions' tops moved by 0.15 eV (13% of their mean distance from the gas's level): 12 were lower by 0.2 to 1.3 eV, and 14 higher by 0.2 to 1.0. So the fastest rate at 250 °C moved over a hundredfold on 17 of 75 faces. Both searches share their potentials and their rules for sites, and can miss the same path. These are calculated steps on ideal slabs, and no forecast of whether or where a film grows, even where the methods agree. A rule that we built on such steps called 22 of 50 published cases of selective deposition rightly (44%), where always saying “no selectivity” gets 25."], "members": [{"member": "bare Ru(0001)", "note": "Ru(EtCp)(NC₄H₄) → C₁₁H₁₂NRu* + H*, by C–H scission. Its top is a constrained structure, and no saddle. Somewhere on its path inhibitors have moved across the face, with no barrier calculated for that.", "r²SCAN+rVV10": 4.82, "rev-vdW-DF2": 5.32, "optB88-vdW": 5.17}]}, {"quantity": "the whole precursor's adsorption energy on the layer with one molecule missing, in eV", "methods_and_checks": ["Plane-wave PAW DFT on slabs in the DFT code. Learned potentials proposed the structures, r²SCAN+rVV10 converged them, and any other method is a single point on those. Energies have no zero-point terms. Each member has the fastest of its searched reactions, by transition-state theory at 250 °C and 10 Pa, so the sort can change along the series. A product can fall back until its by-product leaves, or until a further step uses it up, which is assumed to take a second. An H atom that splits off an arriving molecule on a metal is assumed not to return. The layer is one packing in a small periodic cell, on an ideal slab, and a missing molecule repeats in every cell. A real layer has a range of gaps, and boundaries and dirt, and can spread aside to make room. A co-reactant can also change it, as by hydrolysing a silane's remaining ligands. So these numbers don't say whether a real film grows. No barrier in a layer has been checked against a measurement. Forty cases on layers were searched again, from another seed and with twice the effort. In r²SCAN+rVV10, 76 bound states moved by 0.06 eV on average (5% of the binding), and three were lower by 0.2 to 0.9 eV. 126 reactions' tops moved by 0.15 eV (13% of their mean distance from the gas's level): 12 were lower by 0.2 to 1.3 eV, and 14 higher by 0.2 to 1.0. So the fastest rate at 250 °C moved over a hundredfold on 17 of 75 faces. Both searches share their potentials and their rules for sites, and can miss the same path. These are calculated steps on ideal slabs, and no forecast of whether or where a film grows, even where the methods agree. A rule that we built on such steps called 22 of 50 published cases of selective deposition rightly (44%), where always saying “no selectivity” gets 25."], "members": [{"member": "bare Ru(0001)", "r²SCAN+rVV10": -0.64, "rev-vdW-DF2": -0.57, "optB88-vdW": -0.88}]}, {"quantity": "the energy of the fastest reaction's top on the layer with one molecule missing, from the reactants, in eV", "methods_and_checks": ["Plane-wave PAW DFT on slabs in the DFT code. Learned potentials proposed the structures, r²SCAN+rVV10 converged them, and any other method is a single point on those. Energies have no zero-point terms. Each member has the fastest of its searched reactions, by transition-state theory at 250 °C and 10 Pa, so the sort can change along the series. A product can fall back until its by-product leaves, or until a further step uses it up, which is assumed to take a second. An H atom that splits off an arriving molecule on a metal is assumed not to return. The layer is one packing in a small periodic cell, on an ideal slab, and a missing molecule repeats in every cell. A real layer has a range of gaps, and boundaries and dirt, and can spread aside to make room. A co-reactant can also change it, as by hydrolysing a silane's remaining ligands. So these numbers don't say whether a real film grows. No barrier in a layer has been checked against a measurement. Forty cases on layers were searched again, from another seed and with twice the effort. In r²SCAN+rVV10, 76 bound states moved by 0.06 eV on average (5% of the binding), and three were lower by 0.2 to 0.9 eV. 126 reactions' tops moved by 0.15 eV (13% of their mean distance from the gas's level): 12 were lower by 0.2 to 1.3 eV, and 14 higher by 0.2 to 1.0. So the fastest rate at 250 °C moved over a hundredfold on 17 of 75 faces. Both searches share their potentials and their rules for sites, and can miss the same path. These are calculated steps on ideal slabs, and no forecast of whether or where a film grows, even where the methods agree. A rule that we built on such steps called 22 of 50 published cases of selective deposition rightly (44%), where always saying “no selectivity” gets 25."], "members": [{"member": "bare Ru(0001)", "note": "Ru(EtCp)(NC₄H₄) → C₁₁H₁₂NRu* + H*, by C–H scission.", "r²SCAN+rVV10": 0.61, "rev-vdW-DF2": 0.89, "optB88-vdW": 0.62}]}]}